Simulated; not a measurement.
{"capacitor": "A film of tetragonal (P4₂/nmc) Hf₀.₅Zr₀.₅O₂ (100), 8 cation planes thick, at the polar bulk's lattice, between W(110) electrodes", "model": "It's a periodic stack at 0 K, which starts as one domain with abrupt, coherent interfaces, though the search may move their outermost anions. One slab of the electrode joins the film's top to the next image's bottom, which shorts the capacitor. The cell's area is 79.2 Å², each plane has 6 of the film's cations, and the electrodes are strained onto it. The alloy is one ordered arrangement, with the same composition in every layer, so its gap can differ from a random alloy's. Below, the bulk is a crystal that is held at the film's lattice in the plane, and relaxed across it. Unless a change is named, the film starts stoichiometric, with each face ending in half of a plane of O, one for each outermost cation. The face's indices are those of the fluorite's cube, and the fourfold axis lies in the plane, along the polar bulk's long axis. Polarisation is counted from the cubic fluorite's, with every O kept between its two planes of cations.", "method": "Plane-wave PAW DFT in VASP 6.6.1 at 520 eV, with 2 irreducible k-points, Gaussian smearing of 0.15 eV and no spin. For each face the learned potential PET-MAD proposed structures, from a basin-hopping search of the registry and the outermost atoms' places, at one orientation of the electrode. Where it found several low ones, they were ranked by three DFT steps each, in a film of 6 cation planes whose middle was held as in the bulk. The whole stack's atoms and its third cell vector were then relaxed in r²SCAN+rVV10, with PET-MAD proposing the steps. Every other method is a single point on that structure. A barrier is the distance from the Fermi level to the film's band edge, extrapolated to its outermost cations along the straight line of the electrostatic potential at its middle's atoms, whose slope is the field. In a polar (001) fluorite that line is fitted with a tail from each face, which falls to 31% a plane, so its field is the one that the middle would have without the faces' distortions. r²SCAN+rVV10's edges are those of a crystal that repeats the film's middle, on a Γ-centred mesh and without spin–orbit coupling. Each other method's edges are those, moved by its difference from r²SCAN+rVV10 in the bulk. r²SCAN+rVV10, PBEsol, LDA and RPBE, whose gaps are too small, are each self-consistent in the whole stack, as is TASK, whose gap is wider. The values with HSE06's edges keep r²SCAN+rVV10's potential and Fermi level in the stack. The polarisation is the Berry phase of the crystal that repeats the middle, and the displacement field adds the electrons' response to the film's field, by PBEsol's optical permittivity. A layer's offset is null where it lacks a fifth or more of the bulk's anions. A contact is a pair within 1.2 times the sum of its covalent radii, and isn't a bond where anions lie between two metals.", "known_errors": "These ideal interfaces miss our marks against measured ones, which are rough, oxidised and full of defects. Our 52 barriers with HSE06's edges are a mean of 0.6 eV (28%) off, counting three that we couldn't calculate as wholly wrong, and their changes between electrodes 0.47 eV (94%), with 71% of signs right. In GaN the Fermi level always came out too near the valence band, by up to 1.2 eV. In our own tests, HSE06 in the whole stack differed from its edges alone by a mean of 0.15 eV, and by up to 0.7 (25%). An electrode twice as thick moved two stacks' barriers by up to 0.07 eV (3%), and Quantum ESPRESSO matched VASP's PBEsol barriers to a mean of 0.01 eV (under 1%). These energies have no measured values to be checked against. Faces of nearly the same energy can have very different barriers, and the search can miss a lower one. Between HfO₂, Hf₀.₅Zr₀.₅O₂ and ZrO₂ on one electrode, beyond the usual shift between those films, 30% of the barriers differed by over 0.25 eV (14% of their mean), and the worst by 2.5 eV, which can reverse the change on switching. So such a difference may come from the face that was found, and not from the film or electrode.", "numerical_checks": "The relaxation took 12 DFT points, and left a largest force of 0.022 eV/Å. A single point with spin ended with no moment over 0.05 µB. A finer k-mesh moves PBEsol's barriers by up to 0.002 eV (0.1% of its gap), and the voltage across the film from -0.024 to -0.026 V (by 9%).", "the_film's_bulk": {"lattice": "held at the film's in the plane", "atoms_in_its_cell": 12, "that_cell's_r²SCAN+rVV10_edges_A": [5.245, 5.035, 5.057], "angles_deg": [90.0, 90.0, 90.0], "gaps_eV": {"r²SCAN+rVV10": 4.86, "PBEsol": 4.27, "LDA": 4.22, "RPBE": 4.38, "TASK": 5.58, "HSE06": 6.0}, "the_polar_phase's_r²SCAN+rVV10_polarisation_across_the_film_uC_per_cm2": 54.7, "its_PBEsol_optical_permittivity": 5.22}, "the_electrodes": {"crystal": "bcc W", "face": "W(110)", "r²SCAN+rVV10_bulk_a_b_c_A": [3.153, 3.153, 3.153], "principal_strains_to_fit_the_film_percent": [2.1, 0.3], "atomic_planes": 5, "atoms_in_its_first_plane": {"W": 11}}, "against_the_polar_film": {"about": "Both capacitors have the same atoms and the polar bulk's lattice in the plane, and each has its own lowest interfaces.", "this_film": "It stays tetragonal.", "the_polar_film": "It stays polar, with 107% of the bulk's polarisation across its middle.", "energy_over_the_polar_capacitor_meV_per_formula_unit": {"r²SCAN+rVV10": 66.0, "PBEsol": 61.0, "LDA": 52.0, "RPBE": 79.0, "the_methods_agree_in_sign": "yes", "PBEsol_on_a_finer_k-mesh": 59.0}, "the_same_for_the_bulk_crystals_in_that_plane_meV_per_formula_unit": {"r²SCAN+rVV10": 63.0, "PBEsol": 60.0, "LDA": 57.0, "RPBE": 64.0}, "what_the_two_interfaces_and_the_field_add_to_that_difference_J_per_m2": {"r²SCAN+rVV10": 0.03, "PBEsol": 0.01, "LDA": -0.05, "RPBE": 0.15}}, "the_film": {"outcome": "It stays tetragonal.", "between_the_outermost_cation_planes_A": 17.58, "barriers_at_the_bottom_and_top_eV": {"HSE06's edges on r²SCAN+rVV10's line-up": {"for_electrons": [1.61, 1.58], "for_holes": [4.38, 4.41]}, "r²SCAN+rVV10": {"for_electrons": [1.17, 1.14], "for_holes": [3.68, 3.71]}, "PBEsol": {"for_electrons": [0.94, 0.92], "for_holes": [3.32, 3.34]}, "LDA": {"for_electrons": [0.88, 0.85], "for_holes": [3.33, 3.36]}, "RPBE": {"for_electrons": [0.99, 0.97], "for_holes": [3.37, 3.4]}, "TASK": {"for_electrons": [1.42, 1.39], "for_holes": [4.14, 4.17]}, "PBEsol_on_a_finer_k-mesh": {"for_electrons": [0.94, 0.91], "for_holes": [3.32, 3.34]}}, "upward_field_in_the_film_MV_per_cm": {"r²SCAN+rVV10": -0.1, "PBEsol": -0.1, "LDA": -0.1, "RPBE": -0.1, "TASK": -0.2}, "r²SCAN+rVV10_in_the_middle": {"upward_polarisation_of_its_structure_at_no_field_uC_per_cm2": -1.8, "upward_displacement_field_uC_per_cm2": -1.9, "strain_across_the_film_percent": 0.1}, "r²SCAN+rVV10_cation_planes_from_the_bottom": {"height_A": [0.0, 2.42, 5.0, 7.52, 10.05, 12.58, 15.14, 17.58], "cations'_offset_above_their_layer's_anions_A": [null, -0.03, 0.0, -0.01, -0.01, -0.01, 0.0, null], "that_offset_in_the_bulk_A": [0.0, 0.0, 0.0, 0.0, 0.0, 0.0, 0.0, 0.0], "states_at_the_Fermi_level_per_eV_and_cation": [0.18, 0.013, 0.0008, 7.2e-05, 7.4e-05, 0.00085, 0.013, 0.18], "cations'_mean_Bader_charge_e": [2.35, 2.66, 2.67, 2.67, 2.67, 2.67, 2.66, 2.36]}, "r²SCAN+rVV10_interfaces": {"bottom": {"outermost_cations_to_the_electrode's_first_plane_A": 2.67, "that_plane's_buckling_A": 0.25, "outermost_non-metals'_heights_beyond_those_cations_A": {"O": [0.98, 1.0, 1.01, 1.07, 1.08, 1.18]}, "contacts_from_the_film_to_the_electrode": [{"pair": "O–W", "per_nm2": 16.4, "shortest_and_mean_A": [2.08, 2.17]}, {"pair": "Zr–W", "per_nm2": 15.1, "shortest_and_mean_A": [2.91, 3.36]}, {"pair": "Hf–W", "per_nm2": 15.1, "shortest_and_mean_A": [2.91, 3.38]}], "Bader_charge_of_the_electrode's_nearer_half_e_per_nm2": 1.99, "outermost_non-metals'_mean_Bader_charges_e": {"O": -1.27}, "search": "PET-MAD relaxed 192 structures, and DFT tried 4. In J/m² over the chosen one they had 0.00, 0.03, 0.08, 0.04 in r²SCAN+rVV10, roughly, and 0.00, 0.03, 0.05, 0.06 on PET-MAD."}, "top": {"outermost_cations_to_the_electrode's_first_plane_A": 2.67, "that_plane's_buckling_A": 0.23, "outermost_non-metals'_heights_beyond_those_cations_A": {"O": [0.99, 1.0, 1.02, 1.08, 1.09, 1.2]}, "contacts_from_the_film_to_the_electrode": [{"pair": "O–W", "per_nm2": 16.4, "shortest_and_mean_A": [2.08, 2.16]}, {"pair": "Zr–W", "per_nm2": 15.1, "shortest_and_mean_A": [2.85, 3.33]}, {"pair": "Hf–W", "per_nm2": 15.1, "shortest_and_mean_A": [2.96, 3.42]}], "Bader_charge_of_the_electrode's_nearer_half_e_per_nm2": 2.06, "outermost_non-metals'_mean_Bader_charges_e": {"O": -1.27}, "search": "PET-MAD relaxed 192 structures, and DFT tried 4. In J/m² over the chosen one they had 0.00, 0.02, 0.03, 0.11 in r²SCAN+rVV10, roughly, and 0.00, 0.04, 0.07, 0.12 on PET-MAD."}}, "r²SCAN+rVV10_structure": {"formula": "O96Hf24Zr24W55", "cell_A": [[5.245, 0.0, 0.0], [0.005, 15.105, 0.0], [0.455, 6.156, 31.703]], "only_these_atoms_are_printed": "those from 0.7 Å inside the outermost cations' planes to 3.7 Å outside", "atoms_x_y_z_A": "W 0.73 14.76 -2.83; W 3.46 13.29 -2.80; W 4.69 5.32 -2.70; W 3.90 10.72 -2.70; W 2.38 3.87 -2.66; W 1.81 6.58 -2.65; W 0.99 11.99 -2.62; W 4.32 7.89 -2.61; W 0.22 2.26 -2.60; W 1.51 9.25 -2.58; W 3.10 0.89 -2.58; O 3.42 9.31 -1.18; O 0.73 13.48 -1.08; O 3.77 4.28 -1.07; O 3.30 14.42 -1.01; O 1.11 3.31 -1.00; O 4.32 1.65 -0.98; Zr 2.71 7.57 -0.08; Zr 2.49 12.68 -0.06; Hf 5.17 10.02 -0.02; Hf 5.13 15.04 0.01; Zr 2.78 2.58 0.06; Hf 0.20 4.89 0.08; Hf 5.01 12.47 17.42; Zr 2.32 10.12 17.58; Hf 0.04 2.36 17.59; Zr 2.65 15.10 17.61; Hf 5.07 7.49 17.62; Zr 2.59 5.03 17.64; O 1.41 11.82 18.56; O 3.56 13.38 18.58; O 4.51 0.66 18.60; O 1.78 1.60 18.66; O 4.04 10.83 18.67; O 4.42 5.77 18.77; W 4.71 14.22 20.17; W 1.04 5.84 20.17; W 2.35 12.83 20.18; W 3.50 7.20 20.19; W 1.58 3.09 20.20; W 0.22 11.17 20.22; W 0.75 8.52 20.23; W 3.91 4.37 20.28; W 3.14 9.78 20.29; W 1.83 0.32 20.40; W 4.35 1.78 20.40"}}, "run_times": ["r²SCAN+rVV10 relaxation of the film's bulk crystal in VASP, 2 runs (12 atoms): 623 to 974 s each on 32 vCPUs (AMD EPYC).", "r²SCAN+rVV10, PBEsol, LDA, RPBE, TASK band edges of the film's bulk crystal in VASP, 2 runs (12 atoms): 110 to 172 s each on 32 vCPUs (AMD EPYC).", "HSE06 band edges of the film's bulk crystal in VASP, 2 runs (12 atoms): 2,856 to 3,103 s each on 32 vCPUs (AMD EPYC).", "r²SCAN+rVV10 Berry phases and PBEsol optical permittivity of the film's bulk crystal in VASP (12 atoms): 1,084 s on 32 vCPUs (AMD EPYC).", "r²SCAN+rVV10 relaxation of an electrode's bulk crystal in VASP (2 atoms): 181 s on 16 vCPUs (AMD EPYC).", "search for an interface's structure with the learned potential PET-MAD, 4 runs (127 atoms): 578 to 907 s each on 32 vCPUs (AMD EPYC, Intel Xeon).", "first relaxation of a capacitor with the learned potential PET-MAD, 16 runs (163 to 199 atoms): 17 to 86 s each on 8 vCPUs (AMD EPYC, Intel Xeon).", "r²SCAN+rVV10 relaxation of a capacitor in VASP, with steps from PET-MAD, 16 runs (163 to 199 atoms): 1,349 to 5,230 s each on 32 vCPUs (AMD EPYC, Intel Xeon).", "r²SCAN+rVV10 single point of a capacitor in VASP, with Bader charges by critic2, 2 runs (199 atoms): 1,432 to 2,313 s each on 32 vCPUs (AMD EPYC).", "PBEsol, LDA, RPBE single points of a capacitor in VASP, 2 runs (199 atoms): 1,443 to 1,621 s each on 32 vCPUs (AMD EPYC, Intel Xeon).", "PBEsol single point of a capacitor in VASP, 2 runs (199 atoms): 1,905 to 2,415 s each on 32 vCPUs (AMD EPYC).", "r²SCAN+rVV10 single point of a capacitor with spin in VASP, 2 runs (199 atoms): 2,469 to 4,322 s each on 32 vCPUs (AMD EPYC).", "TASK single point of a capacitor in VASP, 2 runs (199 atoms): 1,409 to 2,053 s each on 32 vCPUs (AMD EPYC).", "r²SCAN+rVV10 band edges and Berry phase of a crystal that repeats the film's middle in VASP, 2 runs (12 atoms): 81 to 95 s each on 32 vCPUs (AMD EPYC).", "tighter r²SCAN+rVV10 single point of a capacitor with spin in VASP (199 atoms): 4,264 s on 32 vCPUs (AMD EPYC)."]}